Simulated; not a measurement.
{"material": "P4/nmm LaCuOS(001) on I-4 Cu₂ZnGeTe₄(001)", "family": "junctions of semiconductors and insulators", "design": {"substrate": "Cu2ZnGeTe4", "film": "LaCuOS", "fit": 1}, "method": "One abrupt interface between two stoichiometric slabs in vacuum, at 0 K, with the film strained to the substrate. Indices are on the axes of each space group's standard setting. Each crystal was relaxed beforehand in r²SCAN+rVV10 in VASP. The learned potential PET-MAD ranked its faces and endings, and with D3 chose the arrangement, and but for magnetic metals and some other magnets set the film's thinning and inner displacements and each slab's far face, which DFT holds as they are. r²SCAN+rVV10 in our DFT code (PAW, 480 eV, dipole correction) relaxed up to 6 Å on each side of the interface, and the same atoms of each slab alone, for up to three pairs of endings. The values are those of the pair with the highest work of separation less the cost of its two cuts, which is the potential's less what the bare slabs gain in DFT. Band edges are those of the unstrained bulk crystals in HSE06, plus any spin–orbit shift from r²SCAN in VASP, lined up by the atoms' potentials in each slab's middle, and followed to the interface along any field there.", "check_against_measurements": {"summary": "The valence offsets were compared with published measurements on 103 pairs, whatever face was measured, and the conduction offsets on 40, many of them derived from measured gaps. They were 0.91 and 0.93 eV off (root mean square). Half of the valence offsets were within 0.38 eV, but 19 missed by over 1 eV, and the worst by 3.9 eV. Sorted afterwards, those with a face that is said to be made neutral by a partly filled plane, or with a warning of a field, did no better than predicting no change, and those with a gap of over 6 eV were about 1.2 eV off. The work and the dipole are unchecked. About a fifth of the library was added after this comparison: most of its magnets, ordered alloys and semimetals, every crystal of over 24 atoms, and those with Pr, Nd or a noble gas.", "properties": {"valence offset": {"bar": "missed, with a mean error in a change of 0.92 eV, against a bar of 0.35 and 1.76 for predicting no change", "least_change_taken_as_resolved": "0.95 eV"}, "conduction offset": {"bar": "missed, with a mean error in a change of 0.70 eV, against a bar of 0.35 and 1.42 for predicting no change", "least_change_taken_as_resolved": "0.95 eV"}}}, "warnings": ["Spin–orbit coupling may close or invert Cu₂ZnGeTe₄'s gap, which these edges don't allow for, so they may be out by a few tenths of an eV.", "Nothing tests how far the two crystals would react in time, or whether this interface could be grown. Other faces, endings or oxygen contents can give very different values."], "caution": "Some of these results are doubtful; see the notes after them.", "substrate": {"formula": "Cu2ZnGeTe4", "space_group": "I-4", "lattice_lengths_A": [5.994, 5.994, 11.93], "face": "(001)", "cells_in_the_ending": 2, "outer_planes_before_relaxing": "CuGe, Te₄ at 1.5 Å, Cu₂Zn₂ at 3.0 Å", "on_the_relaxed_bare_face": "each element's outermost atom lies at a depth of 0.0 Å for Ge, 0.2 Å for Te, 0.4 Å for Cu and 1.7 Å for Zn", "hse06_gap_eV": 0.39, "r2scan_rvv10_gap_without_spin_orbit_coupling_eV": 0.04, "spin_orbit_coupling_included": true, "bare_ionisation_energy_eV": 5.48, "bare_electron_affinity_eV": 5.09}, "film": {"formula": "LaCuOS", "space_group": "P4/nmm", "lattice_lengths_A": [3.965, 3.965, 8.464], "face": "(001)", "cells_in_the_ending": 1, "outer_planes_before_relaxing": "Cu, S at 1.3 Å, La at 3.0 Å (the cut goes through a plane of Cu₂, and leaves it partly filled, with Cu)", "on_the_relaxed_bare_face": "each element's outermost atom lies at a depth of 0.0 Å for S, 1.0 Å for Cu, 3.8 Å for La and 5.2 Å for O", "note": "The lattice lengths are the unstrained crystal's, and the bare levels the strained film's.", "hse06_gap_eV": 2.86, "r2scan_rvv10_gap_without_spin_orbit_coupling_eV": 1.91, "spin_orbit_coupling_included": true, "bare_ionisation_energy_eV": 5.82, "bare_electron_affinity_eV": 2.96}, "fit": "5 cells of LaCuOS(001) on 2 of Cu₂ZnGeTe₄(001), with [2-10] along [110], in 71.9 Å² and 184 atoms; the film is strained by −4.4% and −4.4% in the plane and +4.7% along its normal", "values": {"valence_offset_eV": -0.58, "conduction_offset_eV": 1.89, "work_of_separation_J_per_m2": 1.2, "shortest_distance_across_A": 2.31, "interface_dipole_eV": -0.25, "alignment": "straddling (type I), with the lower conduction edge in Cu₂ZnGeTe₄ and the higher valence edge in Cu₂ZnGeTe₄"}, "standard_errors": {"valence_offset_eV": 0.2, "conduction_offset_eV": 0.2, "interface_dipole_eV": 0.2}, "definitions": {"valence_offset_eV": "The film's valence edge less the substrate's.", "conduction_offset_eV": "The film's conduction edge less the substrate's.", "work_of_separation_J_per_m2": "The energy to part the interface into two relaxed slabs, with the film still strained.", "shortest_distance_across_A": "The shortest distance between an atom of the substrate and one of the film.", "interface_dipole_eV": "How far joining raises the film's levels against the substrate's, from where a common vacuum level puts them.", "standard_errors": "Rough allowances for tied endings, a field in a slab, charge in r²SCAN's bands or a semimetal's gap on the k-mesh. They aren't statistical, and leave out the method's own error."}, "search": ["the learned potential PET-MAD, with D3's dispersion, relaxed 32 placings, and has a work of separation of 1.31 J/m² for this one", "Cu₂ZnGeTe₄(001) is made neutral by a partly filled outer plane, and ends, before relaxing and in 2 cells of its face, in CuGe, Te₄ at 1.5 Å, Cu₂Zn₂ at 3.0 Å", "LaCuOS ends, before relaxing and in one cell of its face, in Cu, S at 1.3 Å, La at 3.0 Å (the cut goes through a plane of Cu₂, and leaves it partly filled, with Cu)"], "other_endings": [], "bonding": "shortest distance across 2.31 Å (S–Ge, the film's atom first); contacts within 1.17 times their covalent radii and 0.7 Å of both atoms' shortest: S–Ge 1.4 per nm² at 2.31 Å, Cu–Cu 4.2 per nm² at 2.44–2.57 Å, Cu–Ge 4.2 per nm² at 2.50–2.91 Å, S–Cu 1.4 per nm² at 2.55 Å, Cu–Te 9.7 per nm² at 2.57–2.83 Å", "structure": {"cell_A": [[5.994, 5.994, 0.0], [-5.994, 5.994, 0.0], [0.0, 0.0, 64.0]], "symbols": "Cu Ge Te Te Te Te Cu Zn Cu Zn Te Te Te Te Cu Ge Cu Ge Te Te Te Te Cu Zn Cu Zn Te Te Te Te Cu Ge Cu Ge Te Te Te Te Cu Zn Cu Zn Te Te Te Te Cu Ge Cu Ge Te Te Te Te Cu Zn Cu Zn Te Te Te Te Cu Ge Cu S La O O La S Cu Cu S La O O La S Cu Cu S La O O La S Cu Cu S La O O La S Cu Cu S La O O La S Cu Cu S La O O La S Cu Cu S La O O La S Cu Cu S La O O La S Cu Cu S La O O La S Cu Cu S La O O La S Cu Cu S La O O La S Cu Cu S La O O La S Cu Cu S La O O La S Cu Cu S La O O La S Cu Cu S La O O La S Cu", "substrate_atoms": 64, "positions_from_the_learned_potential_A": [[3.64, 6.53, 8.61], [1.37, 9.97, 7.49], [1.09, 2.09, 7.81], [-1.35, 10.32, 7.8], [1.43, 7.29, 7.6], [-1.07, 3.93, 7.82], [2.97, 3.02, 9.31], [0.06, 0.18, 9.3], [2.91, 8.94, 9.23], [-0.08, 5.89, 9.32], [-1.58, 1.62, 10.9], [1.46, 10.46, 10.78], [-1.52, 7.54, 10.77], [1.53, 4.44, 10.86], [0.0, 3.0, 12.34], [-3.0, 5.99, 12.34], [0.0, 8.99, 12.34], [3.0, 5.99, 12.34], [-1.43, 10.49, 13.85], [1.43, 1.49, 13.85], [-1.43, 4.5, 13.85], [1.43, 7.49, 13.85], [-0.0, 0.0, 15.32], [-3.0, 8.99, 15.32], [0.0, 5.99, 15.32], [-3.0, 3.0, 15.32], [1.49, 4.56, 16.8], [-1.49, 7.43, 16.8], [-4.5, 4.56, 16.8], [4.5, 7.43, 16.8], [3.0, 5.99, 18.3], [-0.0, 8.99, 18.3], [-3.0, 5.99, 18.3], [-0.0, 3.0, 18.3], [-4.43, 7.5, 19.81], [4.43, 4.49, 19.81], [1.56, 7.5, 19.81], [-1.56, 4.49, 19.81], [-3.0, 8.99, 21.29], [-0.0, 0.0, 21.29], [3.0, 8.99, 21.29], [0.0, 5.99, 21.29], [-1.5, 1.56, 22.76], [1.5, 10.42, 22.76], [-1.5, 7.56, 22.76], [1.5, 4.43, 22.76], [0.0, 3.0, 24.27], [-3.0, 5.99, 24.27], [0.0, 8.99, 24.27], [3.0, 5.99, 24.27], [-1.41, 10.54, 25.78], [1.47, 1.56, 25.74], [-1.44, 4.46, 25.8], [1.34, 7.38, 25.75], [-0.25, 0.34, 27.23], [-2.79, 8.81, 27.27], [-0.03, 5.89, 27.42], [2.82, 9.0, 27.18], [1.51, 4.13, 28.79], [-0.61, 8.06, 28.68], [-4.45, 4.95, 28.46], [4.05, 7.4, 28.83], [-2.63, 6.65, 28.81], [-0.98, 3.59, 30.06], [-2.0, 8.92, 56.51], [-0.19, 8.34, 55.6], [-2.6, 7.13, 53.84], [-1.99, 8.93, 52.53], [-0.8, 6.53, 52.51], [-0.2, 8.33, 51.18], [-2.6, 7.13, 49.54], [-2.0, 8.93, 48.11], [-0.8, 6.53, 48.11], [-0.2, 8.33, 46.68], [-2.6, 7.13, 45.01], [-2.0, 8.93, 43.68], [-0.8, 6.53, 43.68], [-0.2, 8.33, 42.34], [-2.6, 7.13, 40.68], [-2.0, 8.93, 39.25], [-0.8, 6.53, 39.25], [-0.2, 8.33, 37.82], [-2.61, 7.14, 36.11], [-2.0, 8.93, 34.82], [-0.81, 6.54, 34.83], [-0.21, 8.33, 33.45], [-2.67, 7.06, 31.76], [-0.78, 6.22, 30.54], [1.6, 7.72, 56.51], [3.4, 7.14, 55.6], [1.0, 5.93, 53.84], [1.6, 7.73, 52.53], [2.8, 5.33, 52.51], [3.4, 7.13, 51.18], [1.0, 5.93, 49.54], [1.6, 7.73, 48.11], [2.8, 5.33, 48.11], [3.4, 7.13, 46.68], [1.0, 5.93, 45.01], [1.6, 7.73, 43.68], [2.8, 5.33, 43.68], [3.4, 7.13, 42.34], [1.0, 5.93, 40.68], [1.6, 7.73, 39.25], [2.8, 5.33, 39.25], [3.4, 7.13, 37.82], [1.0, 5.95, 36.13], [1.6, 7.73, 34.82], [2.81, 5.35, 34.82], [3.4, 7.13, 33.43], [1.02, 5.99, 31.86], [2.85, 5.5, 30.54], [-3.2, 5.32, 56.51], [-1.39, 4.74, 55.6], [2.2, 9.53, 53.84], [-3.19, 5.33, 52.53], [-2.0, 2.94, 52.51], [-1.4, 4.73, 51.18], [2.2, 9.53, 49.54], [-3.2, 5.33, 48.11], [-2.0, 2.94, 48.11], [-1.4, 4.74, 46.68], [2.2, 9.53, 45.01], [-3.2, 5.33, 43.68], [-2.0, 2.94, 43.68], [-1.4, 4.73, 42.34], [2.2, 9.53, 40.68], [-3.2, 5.33, 39.25], [-2.0, 2.94, 39.25], [-1.4, 4.74, 37.82], [2.2, 9.52, 36.12], [-3.2, 5.33, 34.83], [-1.98, 2.93, 34.82], [-1.39, 4.73, 33.49], [2.15, 9.43, 31.92], [-2.99, 5.03, 30.64], [0.4, 4.12, 56.51], [2.2, 3.54, 55.6], [-0.2, 2.34, 53.84], [0.4, 4.14, 52.53], [1.6, 1.74, 52.51], [2.2, 3.54, 51.18], [-0.2, 2.34, 49.54], [0.4, 4.14, 48.11], [1.6, 1.74, 48.11], [2.2, 3.54, 46.68], [-0.2, 2.34, 45.01], [0.4, 4.13, 43.68], [1.6, 1.74, 43.68], [2.2, 3.53, 42.34], [-0.2, 2.34, 40.68], [0.4, 4.14, 39.25], [1.6, 1.74, 39.25], [2.2, 3.54, 37.82], [-0.19, 2.33, 36.11], [0.41, 4.14, 34.84], [1.6, 1.74, 34.77], [2.22, 3.57, 33.45], [-0.12, 2.4, 31.86], [1.8, 2.14, 30.51], [5.2, 6.52, 56.51], [-4.99, 5.94, 55.6], [4.59, 4.73, 53.84], [5.2, 6.53, 52.53], [0.4, 10.13, 52.51], [-4.99, 5.93, 51.18], [4.6, 4.73, 49.54], [5.19, 6.53, 48.11], [0.4, 10.13, 48.11], [-4.99, 5.93, 46.68], [4.6, 4.73, 45.01], [5.2, 6.53, 43.68], [0.4, 10.13, 43.68], [-4.99, 5.93, 42.34], [4.6, 4.73, 40.68], [5.19, 6.53, 39.25], [0.4, 10.13, 39.25], [-4.99, 5.93, 37.82], [4.6, 4.74, 36.12], [5.2, 6.53, 34.8], [0.39, 10.12, 34.83], [-5.01, 5.9, 33.44], [4.6, 4.73, 31.75], [0.36, 10.01, 30.56]], "relaxed_positions_A": [[3.64, 6.53, 8.61], [1.37, 9.97, 7.49], [1.09, 2.09, 7.81], [-1.35, 10.32, 7.8], [1.43, 7.29, 7.6], [-1.07, 3.93, 7.82], [2.97, 3.02, 9.31], [0.06, 0.18, 9.3], [2.91, 8.94, 9.23], [-0.08, 5.89, 9.32], [-1.58, 1.62, 10.9], [1.46, 10.46, 10.78], [-1.52, 7.54, 10.77], [1.53, 4.44, 10.86], [0.0, 3.0, 12.34], [-3.0, 5.99, 12.34], [0.0, 8.99, 12.34], [3.0, 5.99, 12.34], [-1.43, 10.49, 13.85], [1.43, 1.49, 13.85], [-1.43, 4.5, 13.85], [1.43, 7.49, 13.85], [0.0, 0.0, 15.32], [-3.0, 8.99, 15.32], [0.0, 5.99, 15.32], [-3.0, 3.0, 15.32], [1.49, 4.56, 16.8], [-1.49, 7.43, 16.8], [-4.5, 4.56, 16.8], [4.5, 7.43, 16.8], [3.0, 5.99, 18.3], [0.0, 8.99, 18.3], [-3.0, 5.99, 18.3], [0.0, 3.0, 18.3], [-4.43, 7.5, 19.81], [4.43, 4.49, 19.81], [1.56, 7.5, 19.81], [-1.56, 4.49, 19.81], [-3.0, 8.99, 21.29], [0.0, 0.0, 21.29], [3.0, 8.99, 21.29], [0.0, 5.99, 21.29], [-1.5, 1.56, 22.76], [1.5, 10.42, 22.76], [-1.5, 7.56, 22.76], [1.5, 4.43, 22.76], [0.0, 3.0, 24.27], [-3.0, 5.99, 24.27], [0.0, 8.99, 24.27], [3.0, 5.99, 24.27], [-1.41, 10.52, 25.77], [1.47, 1.57, 25.75], [-1.43, 4.48, 25.8], [1.35, 7.4, 25.75], [-0.25, 0.33, 27.21], [-2.73, 8.77, 27.29], [0.05, 5.86, 27.39], [2.81, 9.05, 27.2], [1.54, 4.16, 28.74], [-0.55, 8.03, 28.7], [-4.43, 5.03, 28.49], [4.07, 7.4, 28.8], [-2.75, 6.88, 29.12], [-0.94, 3.57, 30.09], [-2.01, 8.92, 56.57], [-0.2, 8.34, 55.66], [-2.61, 7.14, 53.9], [-2.01, 8.94, 52.58], [-0.81, 6.54, 52.57], [-0.21, 8.34, 51.24], [-2.61, 7.14, 49.6], [-2.01, 8.94, 48.17], [-0.81, 6.54, 48.16], [-0.21, 8.34, 46.73], [-2.61, 7.14, 45.07], [-2.01, 8.94, 43.73], [-0.81, 6.54, 43.74], [-0.21, 8.34, 42.4], [-2.61, 7.14, 40.74], [-2.01, 8.94, 39.3], [-0.81, 6.54, 39.3], [-0.21, 8.34, 37.87], [-2.62, 7.14, 36.16], [-2.01, 8.94, 34.85], [-0.82, 6.55, 34.85], [-0.22, 8.33, 33.48], [-2.73, 7.1, 31.66], [-0.74, 6.18, 30.55], [1.59, 7.73, 56.57], [3.39, 7.15, 55.66], [0.99, 5.94, 53.9], [1.59, 7.74, 52.58], [2.79, 5.34, 52.57], [3.39, 7.14, 51.24], [0.99, 5.94, 49.6], [1.59, 7.74, 48.17], [2.79, 5.34, 48.16], [3.39, 7.14, 46.73], [0.99, 5.94, 45.07], [1.59, 7.74, 43.73], [2.79, 5.34, 43.74], [3.39, 7.14, 42.4], [0.99, 5.94, 40.74], [1.59, 7.74, 39.3], [2.79, 5.34, 39.3], [3.39, 7.14, 37.87], [0.99, 5.95, 36.18], [1.58, 7.74, 34.85], [2.79, 5.35, 34.86], [3.38, 7.13, 33.48], [1.03, 5.96, 31.88], [2.86, 5.49, 30.5], [-3.21, 5.33, 56.57], [-1.4, 4.75, 55.66], [2.19, 9.54, 53.9], [-3.2, 5.34, 52.58], [-2.01, 2.94, 52.57], [-1.41, 4.74, 51.24], [2.19, 9.54, 49.6], [-3.21, 5.34, 48.17], [-2.01, 2.94, 48.16], [-1.41, 4.74, 46.73], [2.19, 9.54, 45.07], [-3.21, 5.34, 43.73], [-2.01, 2.94, 43.74], [-1.41, 4.74, 42.4], [2.19, 9.54, 40.74], [-3.21, 5.34, 39.3], [-2.01, 2.94, 39.3], [-1.41, 4.74, 37.87], [2.19, 9.53, 36.16], [-3.21, 5.34, 34.85], [-2.0, 2.94, 34.84], [-1.4, 4.75, 33.53], [2.12, 9.44, 31.88], [-2.93, 4.98, 30.64], [0.39, 4.13, 56.57], [2.19, 3.55, 55.66], [-0.21, 2.34, 53.9], [0.39, 4.14, 52.58], [1.59, 1.75, 52.57], [2.19, 3.54, 51.24], [-0.21, 2.34, 49.6], [0.39, 4.14, 48.17], [1.59, 1.75, 48.16], [2.19, 3.54, 46.73], [-0.21, 2.34, 45.07], [0.39, 4.14, 43.73], [1.59, 1.74, 43.74], [2.19, 3.54, 42.4], [-0.21, 2.34, 40.74], [0.39, 4.14, 39.3], [1.59, 1.75, 39.3], [2.19, 3.54, 37.87], [-0.2, 2.33, 36.16], [0.4, 4.15, 34.88], [1.59, 1.74, 34.81], [2.2, 3.57, 33.5], [-0.19, 2.39, 31.93], [1.6, 2.22, 30.53], [5.18, 6.53, 56.57], [-5.0, 5.95, 55.66], [4.58, 4.74, 53.9], [5.19, 6.54, 52.58], [0.39, 10.14, 52.57], [-5.0, 5.94, 51.24], [4.59, 4.74, 49.6], [5.18, 6.54, 48.17], [0.39, 10.14, 48.16], [-5.0, 5.94, 46.73], [4.58, 4.74, 45.07], [5.18, 6.54, 43.73], [0.39, 10.14, 43.74], [-5.01, 5.94, 42.4], [4.59, 4.74, 40.74], [5.18, 6.54, 39.3], [0.39, 10.14, 39.3], [-5.0, 5.94, 37.87], [4.59, 4.74, 36.17], [5.19, 6.54, 34.84], [0.38, 10.13, 34.84], [-5.02, 5.91, 33.47], [4.6, 4.74, 31.74], [0.33, 9.97, 30.5]], "largest_force_eV_per_A": 0.072}, "notes_on_the_results": {"known_limit": "Our DFT code often warns that a k-mesh, which is shifted off Γ, lacks the crystal's symmetry. For 107 bulk crystals with that warning, the HSE06 gaps were within 0.1 eV of VASP's. Its effect on the slabs is untested. ", "warnings": ["The slab of Cu₂ZnGeTe₄ carries a field, by which its levels are put 0.12 eV higher at the interface than in its middle. The values are less sure for that.", "Cu₂ZnGeTe₄'s bare levels, and so the dipole, are those of its partly filled plane, and may be far from a real surface's. So may the line-up, where the crystals hardly bond.", "In the slab of LaCuOS, the elements' potentials have shifted from the bulk's by amounts that differ by 0.47 eV, and their mean places its edges.", "LaCuOS's bare levels, and so the dipole, are those of its partly filled plane, and may be far from a real surface's. So may the line-up, where the crystals hardly bond.", "In r²SCAN's narrower gaps the two crystals' bands overlap, so charge that passes between them may make the offsets too small.", "The joined cell has rearranged, moving an atom of Cu in Cu₂ZnGeTe₄ by 1.4 Å and an atom of Cu in LaCuOS by 2.2 Å, and another search could end elsewhere.", "Alone, the slab of Cu₂ZnGeTe₄ has rearranged, moving an atom of Cu by 1.8 Å. Its bare levels are that slab's, and the work is measured against it.", "Alone, the slab of LaCuOS has rearranged, moving an atom of Cu by 2.8 Å, much as in the joined cell. Its bare levels are that slab's, and the work is measured against it."]}, "run_times": ["structure search with the learned potential PET-MAD and D3 (184 atoms): 340 s on 16 vCPUs (AMD EPYC).", "r²SCAN+rVV10 potentials and edges of a bulk crystal in our DFT code, 2 runs (8 atoms): 4 to 10 s each on 16 vCPUs (AMD EPYC).", "HSE06 band edges of a bulk crystal in our DFT code, 2 runs (8 atoms): 9 to 16 s each on 16 vCPUs (AMD EPYC).", "r²SCAN+rVV10 relaxation of a slab in our DFT code, 3 runs (64 to 184 atoms): 117 to 1,022 s each on 16 vCPUs (Intel Xeon).", "r²SCAN+rVV10 single point of a slab in our DFT code (184 atoms): 787 s on 60 vCPUs (Intel Xeon).", "r²SCAN+rVV10 single point of a slab in our DFT code, 2 runs (64 to 120 atoms): 87 to 259 s each on 16 vCPUs (AMD EPYC, Intel Xeon)."]}